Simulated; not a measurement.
{"formula": "Ti6RhGe2", "space_group": "P-62m", "property": "magnetic ground state among collinear orders", "method": {"name": "r²SCAN", "program": "dft", "known_error": "On metals with no moment on V to Ni or in an f shell in our tests, it told rightly whether a magnet has a net moment or is an antiferromagnet in 4 of 7, gave moments to 7 of 18 that have no magnetic order, and made weak magnets' moments several times too large. Its competing phases and elements may have used any of our builds. Put on one zero, their energies agreed within 0.13 meV per atom in nine of ten, but about one magnetic run in fifty ended in another state."}, "notes": ["The moments are spins alone, and a site's is that within a sphere whose radius is about 0.4 of its atom's shortest bond.", "A label such as Ti1 counts that element's sites, in the structure's order.", "r²SCAN can give a metal moments that are too large, or that the real one lacks, and can choose the wrong order."], "caution": "Some of these results are doubtful; see the notes after them.", "values": {"magnetic_order": "antiferromagnetic", "kind_of_order_is_decided_in_this_method": true, "net_moment_μB_per_formula_unit": 0.0, "site_moments_μB": {"Ti1": [0.65, -0.65, 0.51, -0.51]}, "list_of_orders": [{"order": "the ground state's order (spins opposed in all of the Ti1–Ti1 pairs at 3.20 Å)", "energy_meV_per_magnetic_atom": -22}, {"order": "no moments", "energy_meV_per_magnetic_atom": 0}]}, "structure": {"cell": {"a": 7.235, "c": 3.227}, "sites": [["Ti", "3f", 0.4066, 0, 0], ["Ti", "3g", 0.7364, 0, 0.5], ["Rh", "1a", 0, 0, 0], ["Ge", "2d", "1/3", "2/3", 0.5]], "relaxed_in": "r²SCAN", "starting_structure": "a guess, made by putting other elements into a known structure and scaling its cell"}, "ground_state": {"method": "r²SCAN", "program": "dft", "energy_above_hull_meV_per_atom": 72}, "notes_on_the_results": {"notes": ["By their coarse meshes of k-points, the list's energies can be several meV off.", "Spins are opposed in all of the Ti1–Ti1 pairs at 3.23 Å and in 2/3 at 3.80 Å.", "This is the lowest state found from 11 collinear starts. The list's distances and energies, per magnetic atom, are from rougher runs with fewer k-points, on the structure relaxed from parallel spins. With the two compared states relaxed and with the full k-points, this state lies 23 meV per magnetic atom below the state without moments. The atoms that count as magnetic here are half of the Ti."]}}